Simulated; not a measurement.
{"series": "Wet etching by F⁻, with 3 further water molecules: M(NH₂)₃–NHM(NH₂)₃", "what_changes": "the element M", "about": "These values are gathered from the members' own records, and the series may have further members that aren't given here. A pair of members is compared in the methods that have both. The methods disagree on it if two put it in opposite orders, each by more than any stated margin, and it's otherwise too close to tell if one is within that margin. Signs are counted likewise. A percentage is null where the mean size is within the margin. Agreement between methods doesn't show that they're right.", "quantities": [{"quantity": "the free-energy barrier at 25 °C, in kJ/mol, as the largest rise from the separate reactants, their complex or an intermediate", "methods_and_checks": ["Each cluster is a free molecule, whose name gives the bond that breaks after a dash, or as atoms 1 and 2 of its SMILES, and one step's rate isn't a film's etch rate. The functionals' values are def2-TZVPD single points by PySCF 2.15.1, in SMD water unless another continuum is named, on B3LYP-D4's structures, which a learned potential proposed, and with B3LYP-D4's vibrations. Any CCSD(T) is Psi4 1.11's DLPNO, with MP2's correction to the basis limit and ωB97M-V's solvation. The separate reactants are the cluster alone, and the etchant with its waters, each at 1 mol/L but for water, which is pure. Every method's barrier is along the path whose top is the lowest found by ωB97M-V, though it may start from a minimum beside that path, and every method's highest free energy is on that same path, which needn't be the lowest by the other methods. These calculations missed their check against measurements. ωB97M-V's barriers are 13 kJ/mol (17%) off on average for molecules in water, and order 49 of 53 clearly different pairs rightly, but its differences are about as far off as the measured ones are large. Against films' etch rates it's 27 kJ/mol (30%) off for Si, Ge and their compounds, and 44 (54%) too low for metals' oxides. It orders only 24 of 35 clear pairs of films rightly, and wrongly makes nitride faster than silica in dilute HF, and Ge slower than Si in H₂O₂.", {"for": ["Ti(NH₂)₃–NHTi(NH₂)₃", "Hf(NH₂)₃–NHHf(NH₂)₃"], "about": "A metal starts with at most four neighbours here, fewer than it has in many solids, and so may react far more easily than its film. Its levels include its uptake of water, which is taken to be fast, so they aren't like for like with a nonmetal's. It can take up only the case's own few waters, which it shares with any second metal, so it may still have too few."}], "members": [{"member": "Si(NH₂)₃–NHSi(NH₂)₃", "note": "Associative.", "ωB97M-V": 77.5, "PBE0-D3(BJ)": 71.7, "r²SCAN-D4": 62.5, "LC-ωPBE-D3(BJ)": 81.7, "ωB97M-V in C-PCM": 84.3}, {"member": "Ti(NH₂)₃–NHTi(NH₂)₃", "note": "Binding first. The cluster's form has N(Ti)(Ti) and NH₃(Ti) in place of the named form's NH(Ti)(Ti) and NH₂(Ti), since none was found that is clearly lower by ωB97M-V. Its record lists a doubt.", "ωB97M-V": 37.9, "PBE0-D3(BJ)": 31.9, "r²SCAN-D4": 31.3, "LC-ωPBE-D3(BJ)": 39.2, "ωB97M-V in C-PCM": 31.3}, {"member": "Hf(NH₂)₃–NHHf(NH₂)₃", "note": "Binding first. Its record lists a doubt.", "ωB97M-V": 56.0, "PBE0-D3(BJ)": 50.0, "r²SCAN-D4": 50.6, "LC-ωPBE-D3(BJ)": 57.2, "ωB97M-V in C-PCM": 68.0}], "agreement": {"margin": 4.0, "all methods": {"on_each_member's_sign": {"agree": 3, "disagree": 0}, "on_each_pair's_order": {"agree": 3, "disagree": 0}}, "PBE0-D3(BJ) against ωB97M-V": {"on_each_member's_sign": {"agree": 3, "disagree": 0}, "on_each_pair's_order": {"agree": 3, "disagree": 0}, "mean_difference": -5.93, "mean_absolute_difference_as_percent_of_the_mean_size": 10.4, "mean_absolute_difference_in_changes_between_members_as_percent_of_their_mean_size": 0.5}, "r²SCAN-D4 against ωB97M-V": {"on_each_member's_sign": {"agree": 3, "disagree": 0}, "on_each_pair's_order": {"agree": 3, "disagree": 0}, "mean_difference": -9.0, "mean_absolute_difference_as_percent_of_the_mean_size": 15.8, "mean_absolute_difference_in_changes_between_members_as_percent_of_their_mean_size": 24.2}, "LC-ωPBE-D3(BJ) against ωB97M-V": {"on_each_member's_sign": {"agree": 3, "disagree": 0}, "on_each_pair's_order": {"agree": 3, "disagree": 0}, "mean_difference": 2.23, "mean_absolute_difference_as_percent_of_the_mean_size": 3.9, "mean_absolute_difference_in_changes_between_members_as_percent_of_their_mean_size": 7.6}, "ωB97M-V in C-PCM against ωB97M-V": {"on_each_member's_sign": {"agree": 3, "disagree": 0}, "on_each_pair's_order": {"agree": 3, "disagree": 0}, "mean_difference": 4.07, "mean_absolute_difference_as_percent_of_the_mean_size": 14.8, "mean_absolute_difference_in_changes_between_members_as_percent_of_their_mean_size": 47.0}}}, {"quantity": "the path's highest free energy above the separate reactants at 25 °C, in kJ/mol", "methods_and_checks": ["Each cluster is a free molecule, whose name gives the bond that breaks after a dash, or as atoms 1 and 2 of its SMILES, and one step's rate isn't a film's etch rate. The functionals' values are def2-TZVPD single points by PySCF 2.15.1, in SMD water unless another continuum is named, on B3LYP-D4's structures, which a learned potential proposed, and with B3LYP-D4's vibrations. Any CCSD(T) is Psi4 1.11's DLPNO, with MP2's correction to the basis limit and ωB97M-V's solvation. The separate reactants are the cluster alone, and the etchant with its waters, each at 1 mol/L but for water, which is pure. Every method's barrier is along the path whose top is the lowest found by ωB97M-V, though it may start from a minimum beside that path, and every method's highest free energy is on that same path, which needn't be the lowest by the other methods. These calculations missed their check against measurements. ωB97M-V's barriers are 13 kJ/mol (17%) off on average for molecules in water, and order 49 of 53 clearly different pairs rightly, but its differences are about as far off as the measured ones are large. Against films' etch rates it's 27 kJ/mol (30%) off for Si, Ge and their compounds, and 44 (54%) too low for metals' oxides. It orders only 24 of 35 clear pairs of films rightly, and wrongly makes nitride faster than silica in dilute HF, and Ge slower than Si in H₂O₂.", {"for": ["Ti(NH₂)₃–NHTi(NH₂)₃", "Hf(NH₂)₃–NHHf(NH₂)₃"], "about": "A metal starts with at most four neighbours here, fewer than it has in many solids, and so may react far more easily than its film. Its levels include its uptake of water, which is taken to be fast, so they aren't like for like with a nonmetal's. It can take up only the case's own few waters, which it shares with any second metal, so it may still have too few."}], "members": [{"member": "Si(NH₂)₃–NHSi(NH₂)₃", "ωB97M-V": 77.5, "PBE0-D3(BJ)": 71.7, "r²SCAN-D4": 62.5, "LC-ωPBE-D3(BJ)": 81.7, "ωB97M-V in C-PCM": 84.3}, {"member": "Ti(NH₂)₃–NHTi(NH₂)₃", "ωB97M-V": -249.8, "PBE0-D3(BJ)": -231.9, "r²SCAN-D4": -254.6, "LC-ωPBE-D3(BJ)": -274.8, "ωB97M-V in C-PCM": -207.6}, {"member": "Hf(NH₂)₃–NHHf(NH₂)₃", "ωB97M-V": -236.3, "PBE0-D3(BJ)": -219.7, "r²SCAN-D4": -242.7, "LC-ωPBE-D3(BJ)": -249.0, "ωB97M-V in C-PCM": -221.7}], "agreement": {"margin": 4.0, "all methods": {"on_each_member's_sign": {"agree": 3, "disagree": 0}, "on_each_pair's_order": {"agree": 2, "disagree": 1}}, "PBE0-D3(BJ) against ωB97M-V": {"on_each_member's_sign": {"agree": 3, "disagree": 0}, "on_each_pair's_order": {"agree": 3, "disagree": 0}, "mean_difference": 9.57, "mean_absolute_difference_as_percent_of_the_mean_size": 7.2, "mean_absolute_difference_in_changes_between_members_as_percent_of_their_mean_size": 7.2}, "r²SCAN-D4 against ωB97M-V": {"on_each_member's_sign": {"agree": 3, "disagree": 0}, "on_each_pair's_order": {"agree": 3, "disagree": 0}, "mean_difference": -8.73, "mean_absolute_difference_as_percent_of_the_mean_size": 4.6, "mean_absolute_difference_in_changes_between_members_as_percent_of_their_mean_size": 3.1}, "LC-ωPBE-D3(BJ) against ωB97M-V": {"on_each_member's_sign": {"agree": 3, "disagree": 0}, "on_each_pair's_order": {"agree": 3, "disagree": 0}, "mean_difference": -11.2, "mean_absolute_difference_as_percent_of_the_mean_size": 7.4, "mean_absolute_difference_in_changes_between_members_as_percent_of_their_mean_size": 8.9}, "ωB97M-V in C-PCM against ωB97M-V": {"on_each_member's_sign": {"agree": 3, "disagree": 0}, "on_each_pair's_order": {"agree": 2, "disagree": 1}, "mean_difference": 21.2, "mean_absolute_difference_as_percent_of_the_mean_size": 11.3, "mean_absolute_difference_in_changes_between_members_as_percent_of_their_mean_size": 10.8}}}]}